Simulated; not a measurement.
{"material": "P6₃mc ZnS(10-10) [4H polytype] on Fm-3m PbSe(111)", "family": "junctions of semiconductors and insulators", "design": {"substrate": "PbSe", "film": "ZnS P6_3mc", "fit": 1}, "method": "One abrupt interface between two stoichiometric slabs in vacuum, at 0 K, with the film strained to the substrate. Indices are on the axes of each space group's standard setting. Each crystal was relaxed beforehand in r²SCAN+rVV10 in VASP. The learned potential PET-MAD ranked its faces and endings, and with D3 chose the arrangement, and but for magnetic metals and some other magnets set the film's thinning and inner displacements and each slab's far face, which DFT holds as they are. r²SCAN+rVV10 in our DFT code (PAW, 480 eV, dipole correction) relaxed up to 6 Å on each side of the interface, and the same atoms of each slab alone, for up to three pairs of endings. The values are those of the pair with the highest work of separation less the cost of its two cuts, which is the potential's less what the bare slabs gain in DFT. Band edges are those of the unstrained bulk crystals in HSE06, plus any spin–orbit shift, lined up by the atoms' potentials in each slab's middle, and followed to the interface along any field there. The spin–orbit shifts of PbSe are HSE06's own, on that build. They're how far the whole zone's edges move, against the mean potential, when the coupling is turned on. The spin–orbit shifts of ZnS are from r²SCAN in VASP.", "check_against_measurements": {"summary": "The valence offsets were compared with published measurements on 103 pairs, whatever face was measured, and the conduction offsets on 40, many of them derived from measured gaps. They were 0.91 and 0.93 eV off (root mean square). Half of the valence offsets were within 0.38 eV, but 19 missed by over 1 eV, and the worst by 3.9 eV. Sorted afterwards, those with a face that is said to be made neutral by a partly filled plane, or with a warning of a field, did no better than predicting no change, and those with a gap of over 6 eV were about 1.2 eV off. The work and the dipole are unchecked. About a fifth of the library was added after this comparison: most of its magnets, ordered alloys and semimetals, every crystal of over 24 atoms, and those with Pr, Nd or a noble gas.", "properties": {"valence offset": {"bar": "missed, with a mean error in a change of 0.92 eV, against a bar of 0.35 and 1.76 for predicting no change", "least_change_taken_as_resolved": "0.95 eV"}, "conduction offset": {"bar": "missed, with a mean error in a change of 0.70 eV, against a bar of 0.35 and 1.42 for predicting no change", "least_change_taken_as_resolved": "0.95 eV"}}}, "known_limit": "Our DFT code often warns that a k-mesh, which is shifted off Γ, lacks the crystal's symmetry. For 107 bulk crystals with that warning, the HSE06 gaps were within 0.1 eV of VASP's. Its effect on the slabs is untested.", "warnings": ["Nothing tests how far the two crystals would react in time, or whether this interface could be grown. Other faces, endings or oxygen contents can give very different values."], "caution": "Some of these results are doubtful; see the notes after them.", "substrate": {"formula": "PbSe", "space_group": "Fm-3m", "lattice_lengths_A": [6.145, 6.145, 6.145], "face": "(111)", "cells_in_the_ending": 2, "outer_planes_before_relaxing": "Pb, Se₂ at 1.8 Å", "on_the_relaxed_bare_face": "each element's outermost atom lies at a depth of 0.0 Å for Pb and 1.3 Å for Se", "hse06_gap_eV": 0.15, "r2scan_rvv10_gap_without_spin_orbit_coupling_eV": 0.57, "spin_orbit_coupling_included": true, "bare_ionisation_energy_eV": 4.07, "bare_electron_affinity_eV": 3.92}, "film": {"formula": "ZnS", "space_group": "P6_3mc", "lattice_lengths_A": [3.796, 3.796, 12.425], "face": "(10-10)", "cells_in_the_ending": 1, "outer_planes_before_relaxing": "ZnS, Zn₂S₂ at 1.1 Å, ZnS at 2.2 Å", "on_the_relaxed_bare_face": "each element's outermost atom lies at a depth of 0.0 Å for S and 0.7 Å for Zn", "note": "The lattice lengths are the unstrained crystal's, and the bare levels the strained film's.", "hse06_gap_eV": 3.44, "r2scan_rvv10_gap_without_spin_orbit_coupling_eV": 2.73, "spin_orbit_coupling_included": true, "bare_ionisation_energy_eV": 6.82, "bare_electron_affinity_eV": 3.38}, "fit": "2 cells of ZnS(10-10) on 6 of PbSe(111), with [1-210] along [11-2], in 98.1 Å² and 180 atoms; the film is strained by +4.9% and −0.9% in the plane and −1.1% along its normal", "values": {"valence_offset_eV": -1.88, "conduction_offset_eV": 1.41, "work_of_separation_J_per_m2": 0.34, "shortest_distance_across_A": 2.42, "interface_dipole_eV": 0.87, "alignment": "straddling (type I), with the lower conduction edge in PbSe and the higher valence edge in PbSe"}, "standard_errors": {}, "definitions": {"valence_offset_eV": "The film's valence edge less the substrate's.", "conduction_offset_eV": "The film's conduction edge less the substrate's.", "work_of_separation_J_per_m2": "The energy to part the interface into two relaxed slabs, with the film still strained.", "shortest_distance_across_A": "The shortest distance between an atom of the substrate and one of the film.", "interface_dipole_eV": "How far joining raises the film's levels against the substrate's, from where a common vacuum level puts them."}, "search": ["the learned potential PET-MAD, with D3's dispersion, relaxed 32 placings, and has a work of separation of 0.38 J/m² for this one", "PbSe(111) is made neutral by a partly filled outer plane, and ends, before relaxing and in 2 cells of its face, in Pb, Se₂ at 1.8 Å", "ZnS ends, before relaxing and in one cell of its face, in ZnS, Zn₂S₂ at 1.1 Å, ZnS at 2.2 Å", "this ZnS is the 4H polytype, with four planes of anions to a repeat"], "other_endings": [], "bonding": "shortest distance across 2.42 Å (Zn–Se, the film's atom first); contacts within 1.17 times their covalent radii and 0.7 Å of both atoms' shortest: Zn–Se 1.0 per nm² at 2.42 Å, Zn–Pb 1.0 per nm² at 2.89 Å", "structure": {"cell_A": [[-6.518, -3.763, 0.0], [6.518, -11.289, 0.0], [0.0, 0.0, 60.48]], "symbols": "Pb Se Se Pb Pb Se Se Pb Pb Se Se Pb Pb Se Se Pb Pb Se Se Pb Pb Se Se Pb Pb Se Se Pb Pb Se Se Pb Pb Se Se Pb Pb Se Se Pb Pb Se Se Pb Pb Se Se Pb Pb Se Se Pb Pb Se Se Pb Pb Se Se Pb Pb Se Se Pb Pb Se Se Pb Pb Se Se Pb Pb Se Se Pb Pb Se Se Pb Pb Se Se Pb Zn S Zn Zn S S Zn S Zn S Zn Zn S S Zn S Zn S Zn Zn S S Zn S Zn S Zn Zn S S Zn S Zn S Zn Zn S S Zn S Zn S Zn Zn S S Zn S Zn S Zn Zn S S Zn S Zn S Zn Zn S S Zn S Zn S Zn Zn S S Zn S Zn S Zn Zn S S Zn S Zn S Zn Zn S S Zn S Zn S Zn Zn S S Zn S", "substrate_atoms": 84, "positions_from_the_learned_potential_A": [[2.07, -8.84, 7.85], [0.06, -9.99, 9.35], [2.08, -6.32, 9.23], [4.33, -7.54, 11.17], [-0.06, -7.55, 11.03], [2.23, -8.75, 12.92], [-2.22, -8.81, 12.85], [-0.0, -10.03, 14.66], [2.17, -6.27, 14.66], [4.35, -7.53, 16.44], [-0.0, -7.53, 16.44], [2.17, -8.78, 18.21], [-2.17, -8.78, 18.21], [-0.0, -10.03, 19.99], [2.17, -6.27, 19.99], [4.35, -7.53, 21.76], [-0.0, -7.53, 21.76], [2.17, -8.78, 23.53], [-2.17, -8.78, 23.53], [-0.0, -10.03, 25.31], [2.17, -6.27, 25.31], [-2.11, -11.27, 27.06], [-0.11, -7.56, 27.06], [2.26, -8.78, 29.01], [-2.13, -8.76, 28.65], [0.08, -10.08, 30.46], [1.76, -6.48, 31.55], [-0.53, -7.85, 32.05], [-0.1, -5.08, 7.85], [-2.11, -6.23, 9.35], [-0.09, -2.56, 9.23], [2.16, -3.78, 11.17], [-2.23, -3.79, 11.03], [0.05, -4.98, 12.92], [-4.4, -5.05, 12.85], [-2.17, -6.27, 14.66], [-0.0, -2.51, 14.66], [2.17, -3.76, 16.44], [-2.17, -3.76, 16.44], [-0.0, -5.02, 18.21], [-4.35, -5.02, 18.21], [-2.17, -6.27, 19.99], [-0.0, -2.51, 19.99], [2.17, -3.76, 21.76], [-2.17, -3.76, 21.76], [-0.0, -5.02, 23.53], [-4.35, -5.02, 23.53], [-2.17, -6.27, 25.31], [-0.0, -2.51, 25.31], [2.17, -3.77, 27.05], [-2.15, -3.88, 27.13], [-0.06, -4.89, 29.07], [-4.44, -4.99, 28.88], [-2.26, -6.17, 30.61], [-0.15, -2.51, 30.68], [-2.19, -3.68, 32.21], [-2.28, -1.32, 7.85], [2.24, -13.75, 9.35], [4.26, -10.09, 9.23], [-0.01, -0.01, 11.17], [2.11, -11.32, 11.03], [4.4, -12.51, 12.92], [-0.05, -12.57, 12.85], [2.17, -13.8, 14.66], [4.35, -10.03, 14.66], [-0.0, -0.0, 16.44], [2.17, -11.29, 16.44], [-2.17, -1.25, 18.21], [-0.0, -12.54, 18.21], [2.17, -13.8, 19.99], [4.35, -10.03, 19.99], [-0.0, -0.0, 21.76], [2.17, -11.29, 21.76], [-2.17, -1.25, 23.53], [-0.0, -12.54, 23.53], [-4.35, -2.51, 25.31], [4.35, -10.03, 25.31], [-6.48, -3.75, 27.02], [2.15, -11.18, 27.06], [4.34, -12.53, 28.94], [-0.04, -12.61, 28.85], [-4.26, -2.55, 30.7], [4.36, -10.06, 30.48], [2.32, -11.16, 32.19], [-2.53, -2.59, 51.97], [-1.51, -4.38, 52.63], [-2.7, -6.09, 51.59], [0.64, -11.84, 50.89], [-1.54, -8.08, 51.58], [1.74, -13.76, 51.44], [-2.92, -9.45, 50.45], [-1.55, -11.81, 50.38], [-4.32, -3.26, 49.17], [-3.17, -5.27, 49.3], [-1.12, -5.05, 48.19], [2.13, -10.68, 48.16], [0.07, -7.11, 48.17], [3.33, -12.75, 48.2], [-1.13, -8.79, 47.11], [0.07, -10.87, 47.11], [-2.76, -2.2, 46.02], [-1.57, -4.28, 46.02], [-2.76, -5.98, 44.94], [0.5, -11.62, 44.94], [-1.56, -8.04, 44.94], [1.7, -13.68, 44.94], [-2.76, -9.73, 43.86], [-1.56, -11.81, 43.86], [-4.39, -3.14, 42.77], [-3.2, -5.22, 42.77], [-1.13, -5.04, 41.69], [2.13, -10.68, 41.69], [0.07, -7.1, 41.69], [3.33, -12.74, 41.69], [-1.13, -8.79, 40.61], [0.07, -10.87, 40.61], [-2.76, -2.2, 39.52], [-1.57, -4.28, 39.52], [-2.76, -5.98, 38.47], [0.48, -11.68, 38.47], [-1.57, -8.06, 38.41], [1.71, -13.7, 38.42], [-2.73, -9.84, 37.39], [-1.55, -11.87, 37.35], [-4.55, -2.93, 36.14], [-3.2, -5.21, 36.22], [-0.99, -5.28, 35.73], [2.14, -10.69, 35.38], [0.23, -7.13, 35.26], [3.31, -12.72, 35.04], [-0.95, -9.01, 34.66], [0.09, -10.92, 34.23], [-5.79, -4.48, 51.97], [-4.77, -6.27, 52.63], [0.56, -4.2, 51.59], [3.9, -9.96, 50.89], [1.72, -6.2, 51.58], [5.0, -11.88, 51.44], [0.34, -7.57, 50.45], [1.7, -9.93, 50.38], [-1.07, -1.38, 49.17], [0.09, -3.39, 49.3], [-4.38, -6.93, 48.19], [-1.13, -12.56, 48.16], [-3.19, -8.99, 48.17], [0.07, -14.63, 48.2], [2.13, -6.91, 47.11], [3.33, -8.98, 47.11], [-6.02, -4.09, 46.02], [-4.83, -6.16, 46.02], [0.5, -4.1, 44.94], [3.76, -9.74, 44.94], [1.7, -6.16, 44.94], [4.96, -11.8, 44.94], [0.5, -7.85, 43.86], [1.7, -9.93, 43.86], [-1.13, -1.26, 42.77], [0.06, -3.34, 42.77], [-4.39, -6.92, 41.69], [-1.13, -12.56, 41.69], [-3.19, -8.98, 41.69], [0.07, -14.62, 41.69], [2.13, -6.91, 40.61], [3.33, -8.98, 40.61], [-6.02, -4.09, 39.52], [-4.83, -6.16, 39.52], [0.49, -4.08, 38.46], [3.81, -9.77, 38.48], [1.71, -6.13, 38.45], [4.97, -11.83, 38.42], [0.57, -7.9, 37.48], [1.7, -9.94, 37.51], [-1.23, -1.05, 36.14], [0.06, -3.33, 36.22], [-4.25, -7.14, 35.69], [-1.12, -12.72, 35.13], [-3.18, -9.08, 35.16], [0.09, -14.68, 34.97], [2.3, -7.05, 33.85], [3.3, -9.09, 34.14]], "relaxed_positions_A": [[2.07, -8.84, 7.85], [0.06, -9.99, 9.35], [2.08, -6.32, 9.23], [4.33, -7.54, 11.17], [-0.06, -7.55, 11.03], [2.23, -8.75, 12.92], [-2.22, -8.81, 12.85], [0.0, -10.03, 14.66], [2.17, -6.27, 14.66], [4.35, -7.53, 16.44], [0.0, -7.53, 16.44], [2.17, -8.78, 18.21], [-2.17, -8.78, 18.21], [0.0, -10.03, 19.99], [2.17, -6.27, 19.99], [4.35, -7.53, 21.76], [0.0, -7.53, 21.76], [2.17, -8.78, 23.53], [-2.17, -8.78, 23.53], [0.0, -10.03, 25.31], [2.17, -6.27, 25.31], [-2.13, -11.28, 27.06], [-0.1, -7.56, 27.09], [2.26, -8.77, 29.02], [-2.13, -8.76, 28.65], [0.07, -10.11, 30.45], [1.76, -6.47, 31.55], [-0.54, -7.86, 32.03], [-0.1, -5.08, 7.85], [-2.11, -6.23, 9.35], [-0.09, -2.56, 9.23], [2.16, -3.78, 11.17], [-2.23, -3.79, 11.03], [0.05, -4.98, 12.92], [-4.4, -5.05, 12.85], [-2.17, -6.27, 14.66], [0.0, -2.51, 14.66], [2.17, -3.76, 16.44], [-2.17, -3.76, 16.44], [0.0, -5.02, 18.21], [-4.35, -5.02, 18.21], [-2.17, -6.27, 19.99], [0.0, -2.51, 19.99], [2.17, -3.76, 21.76], [-2.17, -3.76, 21.76], [0.0, -5.02, 23.53], [-4.35, -5.02, 23.53], [-2.17, -6.27, 25.31], [0.0, -2.51, 25.31], [2.16, -3.78, 27.08], [-2.13, -3.86, 27.13], [-0.05, -4.91, 29.03], [-4.43, -4.99, 28.82], [-2.28, -6.2, 30.61], [-0.1, -2.51, 30.66], [-2.15, -3.68, 32.15], [-2.28, -1.32, 7.85], [2.24, -13.75, 9.35], [4.26, -10.09, 9.23], [-0.01, -0.01, 11.17], [2.11, -11.32, 11.03], [4.4, -12.51, 12.92], [-0.05, -12.57, 12.85], [2.17, -13.8, 14.66], [4.35, -10.03, 14.66], [0.0, 0.0, 16.44], [2.17, -11.29, 16.44], [-2.17, -1.25, 18.21], [0.0, -12.54, 18.21], [2.17, -13.8, 19.99], [4.35, -10.03, 19.99], [0.0, 0.0, 21.76], [2.17, -11.29, 21.76], [-2.17, -1.25, 23.53], [0.0, -12.54, 23.53], [-4.35, -2.51, 25.31], [4.35, -10.03, 25.31], [-6.49, -3.77, 27.03], [2.16, -11.19, 27.09], [4.35, -12.52, 28.94], [-0.03, -12.6, 28.79], [-4.27, -2.58, 30.68], [4.38, -10.05, 30.49], [2.31, -11.19, 32.11], [-2.54, -2.59, 51.97], [-1.52, -4.38, 52.63], [-2.71, -6.08, 51.59], [0.63, -11.84, 50.89], [-1.55, -8.08, 51.58], [1.73, -13.76, 51.44], [-2.93, -9.45, 50.45], [-1.56, -11.81, 50.38], [-4.33, -3.25, 49.18], [-3.18, -5.27, 49.3], [-1.13, -5.04, 48.19], [2.12, -10.67, 48.16], [0.06, -7.1, 48.17], [3.32, -12.75, 48.2], [-1.14, -8.79, 47.11], [0.06, -10.86, 47.11], [-2.77, -2.2, 46.02], [-1.58, -4.27, 46.02], [-2.77, -5.97, 44.94], [0.49, -11.62, 44.94], [-1.57, -8.03, 44.94], [1.69, -13.68, 44.94], [-2.76, -9.73, 43.86], [-1.57, -11.8, 43.86], [-4.4, -3.14, 42.77], [-3.21, -5.22, 42.77], [-1.14, -5.03, 41.69], [2.12, -10.68, 41.69], [0.06, -7.09, 41.69], [3.32, -12.74, 41.69], [-1.14, -8.79, 40.61], [0.06, -10.86, 40.61], [-2.77, -2.2, 39.52], [-1.58, -4.27, 39.52], [-2.77, -5.97, 38.45], [0.47, -11.67, 38.46], [-1.58, -8.05, 38.42], [1.7, -13.7, 38.43], [-2.73, -9.85, 37.39], [-1.56, -11.86, 37.34], [-4.55, -2.92, 36.14], [-3.2, -5.22, 36.22], [-1.0, -5.27, 35.69], [2.14, -10.68, 35.35], [0.22, -7.12, 35.26], [3.3, -12.72, 35.05], [-0.97, -9.0, 34.65], [0.09, -10.91, 34.23], [-5.8, -4.47, 51.97], [-4.78, -6.26, 52.63], [0.55, -4.2, 51.59], [3.89, -9.96, 50.89], [1.71, -6.19, 51.58], [4.99, -11.88, 51.44], [0.33, -7.56, 50.45], [1.7, -9.93, 50.38], [-1.07, -1.37, 49.18], [0.08, -3.39, 49.3], [-4.39, -6.92, 48.19], [-1.14, -12.56, 48.16], [-3.2, -8.98, 48.17], [0.06, -14.63, 48.2], [2.12, -6.91, 47.11], [3.32, -8.98, 47.11], [-6.03, -4.08, 46.02], [-4.84, -6.16, 46.02], [0.49, -4.09, 44.94], [3.75, -9.73, 44.94], [1.69, -6.15, 44.94], [4.95, -11.79, 44.94], [0.49, -7.85, 43.86], [1.69, -9.92, 43.86], [-1.14, -1.26, 42.77], [0.05, -3.33, 42.77], [-4.4, -6.92, 41.69], [-1.14, -12.56, 41.69], [-3.2, -8.97, 41.69], [0.06, -14.62, 41.69], [2.12, -6.91, 40.61], [3.32, -8.98, 40.61], [-6.03, -4.08, 39.52], [-4.84, -6.16, 39.52], [0.48, -4.07, 38.45], [3.8, -9.76, 38.47], [1.7, -6.12, 38.46], [4.96, -11.82, 38.43], [0.57, -7.9, 37.47], [1.7, -9.94, 37.49], [-1.24, -1.04, 36.14], [0.06, -3.33, 36.21], [-4.26, -7.14, 35.65], [-1.12, -12.7, 35.09], [-3.19, -9.08, 35.16], [0.08, -14.67, 34.99], [2.29, -7.06, 33.84], [3.3, -9.09, 34.12]], "largest_force_eV_per_A": 0.049}, "notes_on_the_results": {"warnings": ["PbSe's bare levels, and so the dipole, are those of its partly filled plane, and may be far from a real surface's. So may the line-up, where the crystals hardly bond.", "Spin–orbit coupling may close or invert PbSe's gap, so its edges may be out by a few tenths of an eV.", "The comparison with measurements had no search of the whole zone, and took every spin–orbit shift from r²SCAN, so it doesn't test how the edges of PbSe are found here."]}, "run_times": ["structure search with the learned potential PET-MAD and D3 (180 atoms): 379 s on 16 vCPUs (AMD EPYC).", "r²SCAN+rVV10 potentials and edges of a bulk crystal in our DFT code, 2 runs (2 to 8 atoms): 4 to 7 s each on 16 vCPUs (AMD EPYC).", "HSE06 band edges of a bulk crystal in our DFT code, 2 runs (2 to 8 atoms): 6 to 20 s each on 16 vCPUs (AMD EPYC, Intel Xeon).", "r²SCAN+rVV10 relaxation of a slab in our DFT code, 3 runs (84 to 180 atoms): 33 to 544 s each on 16 vCPUs (AMD EPYC).", "r²SCAN+rVV10 single point of a slab in our DFT code, 3 runs (84 to 180 atoms): 84 to 412 s each on 16 vCPUs (AMD EPYC, Intel Xeon).", "HSE06 band edges of PbSe, at listed points and over the zone, in our DFT code (2 atoms): 9 s on 16 vCPUs (Intel Xeon).", "HSE06 band edges of PbSe over the zone, without and with spin–orbit coupling, each started from r²SCAN, in our DFT code (2 atoms): 41 s on 16 vCPUs (Intel Xeon).", "HSE06 band edges of ZnS, at listed points and over the zone, in our DFT code (8 atoms): 13 s on 16 vCPUs (AMD EPYC)."]}